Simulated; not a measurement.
{"material": "P6₂22 NbSi₂(0001) on P6₃/mmc K₃As(0001)", "family": "metals on semiconductors and insulators", "design": {"substrate": "K3As", "film": "NbSi2", "fit": 1}, "method": "One abrupt interface between two stoichiometric slabs in vacuum, at 0 K, with the film strained to the substrate. Indices are on the axes of each space group's standard setting. Each crystal was relaxed beforehand in r²SCAN+rVV10 in VASP. The learned potential PET-MAD ranked its faces and endings, and with D3 chose the arrangement, and but for magnetic metals and some other magnets set the film's thinning and inner displacements and each slab's far face, which DFT holds as they are. r²SCAN+rVV10 in our DFT code (PAW, 480 eV, dipole correction) relaxed up to 6 Å on each side of the interface, and the same atoms of each slab alone, for up to three pairs of endings. The values are those of the pair with the highest work of separation less the cost of its two cuts, which is the potential's less what the bare slabs gain in DFT. Band edges are those of the unstrained bulk crystals in HSE06, plus any spin–orbit shift from r²SCAN in VASP, lined up by the atoms' potentials in each slab's middle, and followed to the interface along any field there.", "check_against_measurements": {"summary": "The barriers were compared with published measurements on 249 pairs, whatever face was measured and with a pair's two barriers related by its measured gap, and were 0.45 eV off for electrons and 0.53 for holes (root mean square), with the largest misses on wide gaps. Their differences between two substrates under one metal beat predicting none, though for electrons only narrowly without the gaps of over 5 eV, but those between two metals on one substrate didn't: they were 0.44 eV off against 0.38, though 70% of those measured at 0.2 eV or more had the right sign. The works were compared with those of 62 pairs, mostly from liquid drops on ceramics or glass and then raised by 28% (the median by which the solid metals' calculated surface energies exceed their liquids' measured surface tensions), and were 0.76 J/m² too high on average, most of all on nitrides, SiC and diamond, and their differences were worse than predicting none (1.04 against 0.54 J/m²). The dipole is unchecked. Where two metals' barriers were calculated to differ by 0.65 eV or more, the measured difference was typically a third of that, so a ranking of metals is the calculation's, and may not hold in real contacts. The 25 electron barriers that were calculated at 0.6 eV or less, with 1.5 eV or more for holes, were 0.5 eV too low on average. About a fifth of the library was added after this comparison: most of its magnets, ordered alloys and semimetals, every crystal of over 24 atoms, and those with Pr, Nd or a noble gas. Eleven electron barriers with those metals, seven of them Cr's, were then 0.77 eV off, or 0.43 without Cr on BN, which was 2.2 eV too low. Three more were stopped unfinished.", "properties": {"electron barrier": {"bar": "missed, with an error in a change of substrate of 0.63 eV, against a bar of 0.40 and 1.31 for predicting no change", "least_change_taken_as_resolved": "0.65 eV"}, "hole barrier": {"bar": "missed, with an error in a change of substrate of 0.80 eV, against a bar of 0.40 and 1.71 for predicting no change", "least_change_taken_as_resolved": "0.8 eV"}}, "failed": {"a barrier's change between two metals on one substrate": "an error of 0.44 eV, against a bar of 0.40 and 0.38 for predicting no change", "work of separation": "an error in a change of 1.04 J/m², against a bar of 0.45 and 0.54 for predicting no change"}}, "known_limit": "Against measurements of liquid metals on crystals with a gap, this method's works of separation did worse than predicting no change. They are those of ideal, clean faces, and can be many times the measured ones, above all on diamond, SiC and nitrides.", "warnings": ["Nothing tests how far the two crystals would react in time, or whether this interface could be grown. Other faces, endings or oxygen contents can give very different values."], "caution": "Some of these results are doubtful; see the notes after them.", "substrate": {"formula": "K3As", "space_group": "P6_3/mmc", "lattice_lengths_A": [5.755, 5.755, 10.17], "face": "(0001)", "cells_in_the_ending": 1, "outer_planes_before_relaxing": "K, KAs at 1.7 Å", "on_the_relaxed_bare_face": "each element's outermost atom lies at a depth of 0.0 Å for K and 1.8 Å for As", "hse06_gap_eV": 0.73, "r2scan_rvv10_gap_without_spin_orbit_coupling_eV": 0.5, "spin_orbit_coupling_included": true, "bare_ionisation_energy_eV": 2.42, "bare_electron_affinity_eV": 1.69}, "film": {"formula": "NbSi2", "space_group": "P6_222", "lattice_lengths_A": [4.785, 4.785, 6.576], "face": "(0001)", "cells_in_the_ending": 1, "outer_planes_before_relaxing": "NbSi₂, NbSi₂ at 2.2 Å", "on_the_relaxed_bare_face": "each element's outermost atom lies at a depth of 0.0 Å for Si and 0.2 Å for Nb", "note": "The lattice lengths are the unstrained crystal's, and the bare levels the strained film's.", "bare_work_function_eV": 4.25}, "fit": "4 cells of NbSi₂(0001) on 3 of K₃As(0001), with [2-1-10] along [1-100], in 86.0 Å² and 132 atoms; the film is strained by +4.2% and +4.2% in the plane and −1.6% along its normal", "values": {"electron_barrier_eV": -0.24, "hole_barrier_eV": 0.97, "work_of_separation_J_per_m2": 0.72, "shortest_distance_across_A": 2.52, "interface_dipole_eV": 2.8}, "standard_errors": {"electron_barrier_eV": 0.24, "hole_barrier_eV": 0.24, "interface_dipole_eV": 0.24}, "definitions": {"electron_barrier_eV": "The substrate's conduction edge less the Fermi level.", "hole_barrier_eV": "The Fermi level less the substrate's valence edge.", "work_of_separation_J_per_m2": "The energy to part the interface into two relaxed slabs, with the film still strained.", "shortest_distance_across_A": "The shortest distance between an atom of the substrate and one of the film.", "interface_dipole_eV": "How far joining raises the film's levels against the substrate's, from where a common vacuum level puts them.", "standard_errors": "Rough allowances for tied endings, a field in a slab, charge in r²SCAN's bands or a semimetal's gap on the k-mesh. They aren't statistical, and leave out the method's own error."}, "search": ["the learned potential PET-MAD, with D3's dispersion, relaxed 32 placings, and has a work of separation of 0.82 J/m² for this one", "K₃As ends, before relaxing and in one cell of its face, in K, KAs at 1.7 Å", "NbSi₂ ends, before relaxing and in one cell of its face, in NbSi₂, NbSi₂ at 2.2 Å", "NbSi₂ is chiral, and the search may have laid it in either hand"], "other_endings": [], "bonding": "shortest distance across 2.52 Å (Nb–As, the film's atom first); contacts within 1.17 times their covalent radii and 0.7 Å of both atoms' shortest: Nb–As 1.2 per nm² at 2.52 Å, Si–K 9.3 per nm² at 3.14–3.59 Å, Nb–K 4.6 per nm² at 3.57–3.97 Å", "structure": {"cell_A": [[0.0, 9.968, 0.0], [-8.632, -4.984, 0.0], [0.0, 0.0, 51.2]], "symbols": "K K As K K K As K K K As K K K As K K K As K K K As K K K As K K K As K K K As K K K As K K K As K K K As K K K As K K K As K K K As K Nb Si Si Nb Si Si Nb Si Si Nb Si Si Nb Si Si Nb Si Si Nb Si Si Nb Si Si Nb Si Si Nb Si Si Nb Si Si Nb Si Si Nb Si Si Nb Si Si Nb Si Si Nb Si Si Nb Si Si Nb Si Si Nb Si Si Nb Si Si Nb Si Si Nb Si Si Nb Si Si Nb Si Si", "substrate_atoms": 60, "positions_from_the_learned_potential_A": [[-5.75, 3.33, 6.74], [-5.75, 0.0, 8.5], [-2.88, 1.65, 8.5], [-5.76, 3.32, 10.24], [-2.88, 1.66, 11.93], [-5.75, 0.0, 13.63], [-5.75, 3.32, 13.63], [-2.88, 1.66, 15.34], [-5.75, 3.32, 17.01], [-5.75, 0.0, 18.72], [-2.88, 1.66, 18.72], [-5.75, 3.32, 20.43], [-2.88, 1.66, 22.1], [-5.75, 0.0, 23.8], [-5.75, 3.32, 23.8], [-2.88, 1.66, 25.51], [-5.96, 2.5, 27.37], [-5.96, 0.38, 30.54], [-2.98, 1.87, 28.83], [-5.08, 3.91, 30.77], [-8.63, -1.66, 6.74], [-8.63, 4.98, 8.5], [-5.76, 6.64, 8.5], [-0.0, 3.32, 10.24], [-5.75, -3.32, 11.93], [0.0, 0.0, 13.63], [-8.63, -1.66, 13.63], [-5.75, -3.32, 15.34], [-8.63, -1.66, 17.01], [0.0, 0.0, 18.72], [-5.75, -3.32, 18.72], [-8.63, -1.66, 20.43], [-5.75, -3.32, 22.1], [0.0, 0.0, 23.8], [-8.63, -1.66, 23.8], [-5.75, -3.32, 25.51], [-8.42, -1.77, 27.7], [-0.25, 9.8, 30.54], [-6.48, -2.87, 31.03], [-0.93, 3.74, 30.86], [-2.87, -1.66, 6.74], [-2.87, 4.98, 8.5], [-0.01, 6.64, 8.5], [-2.88, -1.66, 10.24], [-8.63, 1.66, 11.93], [-2.88, 4.98, 13.63], [-2.88, 8.31, 13.63], [-8.63, 1.66, 15.34], [-2.88, 8.31, 17.01], [-2.88, 4.98, 18.72], [-8.63, 1.66, 18.72], [-2.88, 8.31, 20.43], [-8.63, 1.66, 22.1], [-2.88, 4.98, 23.8], [-2.88, 8.31, 23.8], [-8.63, 1.66, 25.51], [-2.26, -1.05, 27.4], [-2.82, 4.97, 27.82], [-0.25, 6.61, 28.82], [-3.07, 7.57, 30.76], [-4.69, -1.32, 44.36], [-3.13, 6.13, 44.45], [-6.25, 6.2, 44.46], [-4.69, 6.15, 42.34], [-6.15, -1.27, 42.31], [-3.22, 3.6, 42.31], [-2.53, 4.9, 40.17], [-3.91, 7.39, 40.17], [-5.47, 4.91, 40.18], [-4.71, -1.33, 38.02], [-3.21, 6.2, 38.04], [-6.18, 6.09, 38.03], [-4.68, 6.14, 35.92], [-6.19, -1.33, 35.79], [-3.22, 3.59, 35.89], [-2.55, 4.93, 33.87], [-3.84, 7.43, 33.81], [-5.4, 4.79, 33.81], [-4.69, 3.66, 44.36], [-3.13, 1.14, 44.45], [-6.25, 1.21, 44.46], [-4.69, 1.17, 42.34], [-6.15, 3.72, 42.31], [-3.22, -1.38, 42.31], [-2.53, -0.08, 40.17], [-3.91, 2.41, 40.17], [-5.47, -0.07, 40.18], [-4.68, 3.66, 38.03], [-3.22, 1.24, 38.03], [-6.17, 1.09, 38.03], [-4.7, 1.16, 35.89], [-6.18, 3.71, 35.92], [-3.21, -1.35, 35.91], [-2.52, -0.08, 33.83], [-3.96, 2.51, 33.71], [-5.32, -0.18, 33.73], [-0.37, 1.17, 44.36], [-7.44, 3.63, 44.45], [-1.94, 8.69, 44.46], [-0.37, 8.64, 42.34], [-1.84, 1.22, 42.31], [-7.53, 1.11, 42.31], [-6.85, 2.41, 40.17], [-8.22, 4.9, 40.17], [-1.15, 7.4, 40.18], [-0.37, 1.17, 38.02], [-7.52, 3.72, 38.05], [-1.85, 8.58, 38.05], [-0.38, 8.66, 35.95], [-1.84, 1.21, 35.89], [-7.52, 1.07, 35.87], [-6.83, 2.42, 33.85], [-8.24, 4.86, 33.76], [-1.11, 7.48, 33.7], [-0.37, 6.16, 44.36], [-7.44, -1.35, 44.45], [-1.94, 3.7, 44.46], [-0.37, 3.66, 42.34], [-1.84, 6.21, 42.31], [-7.53, -3.87, 42.31], [-6.85, -2.57, 40.17], [-8.22, -0.09, 40.17], [-1.15, 2.42, 40.18], [-0.36, 6.15, 38.02], [-7.53, -1.26, 38.0], [-1.82, 3.6, 38.01], [-0.37, 3.67, 35.82], [-1.83, 6.23, 35.89], [-7.51, -3.82, 35.83], [-6.72, -2.71, 33.5], [-8.47, 0.32, 33.67], [-1.12, 2.23, 33.74]], "relaxed_positions_A": [[-5.75, 3.33, 6.74], [-5.75, 0.0, 8.5], [-2.88, 1.65, 8.5], [-5.76, 3.32, 10.24], [-2.88, 1.66, 11.93], [-5.75, 0.0, 13.63], [-5.75, 3.32, 13.63], [-2.88, 1.66, 15.34], [-5.75, 3.32, 17.01], [-5.75, 0.0, 18.72], [-2.88, 1.66, 18.72], [-5.75, 3.32, 20.43], [-2.88, 1.66, 22.1], [-5.75, 0.0, 23.8], [-5.75, 3.32, 23.8], [-2.88, 1.66, 25.51], [-6.01, 2.52, 27.36], [-6.11, 0.45, 30.57], [-3.05, 1.86, 28.79], [-5.23, 4.03, 30.79], [-8.63, -1.66, 6.74], [-8.63, 4.98, 8.5], [-5.76, 6.64, 8.5], [-0.0, 3.32, 10.24], [-5.75, -3.32, 11.93], [0.0, 0.0, 13.63], [-8.63, -1.66, 13.63], [-5.75, -3.32, 15.34], [-8.63, -1.66, 17.01], [0.0, 0.0, 18.72], [-5.75, -3.32, 18.72], [-8.63, -1.66, 20.43], [-5.75, -3.32, 22.1], [0.0, 0.0, 23.8], [-8.63, -1.66, 23.8], [-5.75, -3.32, 25.51], [-8.42, -1.77, 27.81], [-0.42, 9.9, 30.44], [-6.62, -2.83, 30.91], [-1.05, 3.69, 30.95], [-2.87, -1.66, 6.74], [-2.87, 4.98, 8.5], [-0.01, 6.64, 8.5], [-2.88, -1.66, 10.24], [-8.63, 1.66, 11.93], [-2.88, 4.98, 13.63], [-2.88, 8.31, 13.63], [-8.63, 1.66, 15.34], [-2.88, 8.31, 17.01], [-2.88, 4.98, 18.72], [-8.63, 1.66, 18.72], [-2.88, 8.31, 20.43], [-8.63, 1.66, 22.1], [-2.88, 4.98, 23.8], [-2.88, 8.31, 23.8], [-8.63, 1.66, 25.51], [-2.37, -1.09, 27.31], [-2.9, 4.97, 27.81], [-0.33, 6.66, 28.81], [-3.2, 7.68, 30.8], [-4.64, -1.34, 44.42], [-3.08, 6.11, 44.51], [-6.21, 6.18, 44.52], [-4.64, 6.14, 42.4], [-6.11, -1.28, 42.37], [-3.17, 3.59, 42.37], [-2.48, 4.89, 40.23], [-3.86, 7.37, 40.23], [-5.42, 4.89, 40.24], [-4.67, -1.35, 38.05], [-3.12, 6.2, 38.1], [-6.16, 6.07, 38.09], [-4.61, 6.11, 36.02], [-6.18, -1.27, 35.79], [-3.15, 3.52, 35.88], [-2.62, 4.98, 33.89], [-3.83, 7.32, 33.86], [-5.36, 4.93, 33.84], [-4.64, 3.65, 44.42], [-3.08, 1.12, 44.51], [-6.21, 1.2, 44.52], [-4.64, 1.15, 42.4], [-6.11, 3.7, 42.37], [-3.17, -1.4, 42.37], [-2.48, -0.1, 40.23], [-3.86, 2.39, 40.23], [-5.42, -0.09, 40.24], [-4.62, 3.66, 38.07], [-3.18, 1.22, 38.07], [-6.12, 1.07, 38.04], [-4.63, 1.12, 35.86], [-6.13, 3.71, 35.94], [-3.14, -1.41, 35.95], [-2.39, -0.14, 33.89], [-4.17, 2.77, 33.64], [-5.1, -0.42, 33.68], [-0.32, 1.15, 44.42], [-7.4, 3.62, 44.51], [-1.89, 8.67, 44.52], [-0.33, 8.63, 42.4], [-1.79, 1.21, 42.37], [-7.49, 1.09, 42.37], [-6.8, 2.39, 40.23], [-8.18, 4.88, 40.23], [-1.11, 7.38, 40.24], [-0.32, 1.14, 38.06], [-7.44, 3.71, 38.09], [-1.82, 8.56, 38.1], [-0.33, 8.65, 36.01], [-1.84, 1.26, 35.92], [-7.44, 1.02, 35.86], [-6.89, 2.47, 33.87], [-8.2, 4.76, 33.76], [-1.11, 7.54, 33.72], [-0.32, 6.14, 44.42], [-7.4, -1.37, 44.51], [-1.89, 3.69, 44.52], [-0.33, 3.64, 42.4], [-1.79, 6.19, 42.37], [-7.49, -3.89, 42.37], [-6.8, -2.59, 40.23], [-8.18, -0.1, 40.23], [-1.11, 2.4, 40.24], [-0.31, 6.14, 38.07], [-7.49, -1.28, 38.04], [-1.78, 3.58, 38.04], [-0.34, 3.68, 35.82], [-1.79, 6.24, 35.93], [-7.44, -3.89, 35.86], [-6.59, -2.79, 33.43], [-8.6, 0.45, 33.64], [-0.79, 1.98, 33.78]], "largest_force_eV_per_A": 0.058}, "notes_on_the_results": {"warnings": ["The Fermi level has reached r²SCAN's own conduction band, whose carriers hold it back, so the barriers are less sure. The edges are read just behind the relaxed atoms.", "A negative barrier's size isn't reliable, since the edges were corrected after the charge had settled, and the k-mesh misses the band's extremum. It means that there is little or no barrier, and that the other is about the gap.", "The joined cell has rearranged, moving an atom of As in K₃As by 2.3 Å, and another search could end elsewhere."]}, "run_times": ["structure search with the learned potential PET-MAD and D3 (132 atoms): 278 s on 16 vCPUs (AMD EPYC).", "r²SCAN+rVV10 potentials and edges of a bulk crystal in our DFT code (8 atoms): 5 s on 16 vCPUs (AMD EPYC).", "HSE06 band edges of a bulk crystal in our DFT code (8 atoms): 9 s on 16 vCPUs (AMD EPYC).", "r²SCAN+rVV10 relaxation of a slab in our DFT code, 3 runs (60 to 132 atoms): 71 to 494 s each on 16 vCPUs (Intel Xeon).", "r²SCAN+rVV10 single point of a slab in our DFT code, 3 runs (60 to 132 atoms): 70 to 460 s each on 16 vCPUs (Intel Xeon)."]}